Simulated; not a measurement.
{"formula": "La4MgSi3O13", "space_group": "P6_3", "property": "effective masses", "method": {"name": "r²SCAN without spin–orbit coupling or phonons, as the bare bands' conductivity masses, averaged over each edge's carriers at 300 K", "program": "The DFT code and BoltzTraP2 26.3.1", "known_error": "We have no test on bands as narrow as its holes', whose masses depend strongly on the functional, and whose real carriers often hop as small polarons, while in our tests the electrons' masses of 12 semiconductors were 8% off HSE06's."}, "notes": ["A carrier's mass is the harmonic mean over directions.", "The distance to the next band is the least at one k-point, among the states within 0.1 eV of the edge.", "Values are capped at 50 mₑ. A heavier mass is only rough, and the interpolation's noise can make it far too light.", "The remaining notes are on the crystal's structure and ground state.", "The gap in r²SCAN is typically 20 to 30% too narrow, by our tests."], "structure": {"cell": {"a": 9.561, "c": 6.989}, "sites": [["La", "2b", "1/3", "2/3", 0], ["La", "6c", 0.015, 0.244, 0.2535], ["Mg", "2b", "1/3", "2/3", 0.4952], ["Si", "6c", 0.0284, 0.4059, 0.7567], ["O", "2a", 0, 0, 0.3274], ["O", "6c", 0.0488, 0.2926, 0.5963], ["O", "6c", 0.1117, 0.38, 0.948], ["O", "6c", 0.1349, 0.5971, 0.707], ["O", "6c", 0.1631, 0.6615, 0.2866]], "relaxed_in": "r²SCAN", "starting_structure": "a guess, made by putting other elements into another crystal's structure, and relaxing or resizing it with learned potentials"}, "values": {"electron_mass_mₑ": 1.0, "electron_masses_by_direction_mₑ": {"in the ab plane": 1.1, "along c": 0.96}, "electron_density_of_states_mass_mₑ": 0.93, "effective_density_of_conduction_states_at_300_K_per_cm3": 2.2e+19, "conduction_bottom_at": "Γ", "distance_to_the_next_conduction_band_eV": 0.21, "hole_mass_mₑ": 6.2, "hole_masses_by_direction_mₑ": {"in the ab plane": "over 50", "along c": 2.1}, "hole_density_of_states_mass_mₑ": 9.1, "effective_density_of_valence_states_at_300_K_per_cm3": 6.9e+20, "valence_top_at": "M", "distance_to_the_next_valence_band_eV": 0.02}, "ground_state": {"method": "r²SCAN", "program": "dft", "energy_above_hull_meV_per_atom": 0, "magnetic_order": "none"}, "notes_on_the_results": {"notes": ["Holes, whose edge lies at M: 110 mₑ in the ab plane and 2.15 along c, with a harmonic mean of 6.20. Their density-of-states mass, with all bands and valleys, is 9.07 mₑ. At the edge's own wavevector, the next band lies 0.13 eV lower. Among the states within 0.1 eV of the edge, that vertical distance falls to about 0.02 eV."]}, "run_times": {"this_property": ["r²SCAN single point with band energies, 5 runs (42 atoms, 36 k-points): from 21 s (bands at 20 k-points) to 2.8 min (bands at 320 k-points) on 16 vCPUs (AMD EPYC), summing to 7.8 min.", "BoltzTraP2, band interpolation and Boltzmann transport (42 atoms, 23 bands, 144 irreducible k-points): 5 s on 4 vCPUs (AMD EPYC).", "Together these used 2.1 vCPU-hours."]}}